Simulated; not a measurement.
{"property": "local vibrational modes of a defect", "host": "zinc-blende GaAs", "formula": "GaAs", "defect": "Be on a site of Ga paired with Cu on a site of Ga", "symbol": "Be_Ga–Cu_Ga", "charge": "0", "method": "Plane-wave PAW DFT in VASP 6.6.1, in the meta-GGA r²SCAN, was to relax the defect in a supercell, of 64 sites with a 2×2×2 k-mesh, and find its modes by finite displacements. The form and spin that it starts from were the lowest at this charge in HSE06, in a search of many sites, shapes and spins in our DFT code, on an earlier build, in which this charge is stable for some Fermi levels. That leaves out states whose carrier spreads into the host's bands. Such a search misses a lower form in about 4% of cases.", "no_result_in_r²SCAN_in_that_cell": "Its highest filled level and its lowest empty one nearly coincide. So it has no wavenumbers here, which doesn't show that the real defect lacks local modes.", "run_times": ["r²SCAN relaxation, force constants and local modes, in VASP, with no result: 2,682 s on 32 vCPUs (AMD EPYC)."]}